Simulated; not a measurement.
{"formula": "Pd8Bi2As", "space_group": "P4/mmm", "property": "orbital make-up of the electronic states", "method": {"name": "r²SCAN, with Löwdin's projections of the states", "program": "our DFT code", "known_error": "In our tests on 61 crystals, our DFT code and VASP agreed within 0.05 eV on a centre and 1 point on a share nine times in ten, but another choice of orbitals often changes a share by 10 to 60% of itself, and typically moves a centre by 0.1 eV, or by 0.3 for an early metal's d and 0.7 for a metal's p."}, "notes": ["Our DFT code projects the states on free atoms' orbitals, made orthogonal by Löwdin's method, and our own script averages over energy, so counts and shares are approximate.", "A shell's centre is the mean energy of the middle 80% of its filled states, over all its element's atoms, and its marks are the means around their 10% and 90% points. Its count includes its share of the bonds, so a formally empty shell has one too.", "Energies are from the Fermi level, and states are counted down to −12 eV, or −17 for Bi 6s, Bi 6p, As 4s and As 4p. A shell may have gaps between its marks, so its centre is a mean and needn't be a level. Weight in a distant band can pull a mark far out, and the centre too.", "Densities of states are of both spins, and are converged to about 5%, except beside narrow peaks and in dips. Those at the Fermi level are averaged over about 0.1 eV, so beside a steep edge they take in its tail.", "The rest of the states lies in shells that aren't named, such as most elements' outer s, or in no orbital, as between the atoms. Most metals' empty p shells aren't projected on, so their neighbours' counts and shares take in part of that weight.", "These states are calculated without spin–orbit coupling, which would split Bi 6p."], "structure": {"cell": {"a": 4.094, "c": 11.227}, "sites": [["Pd", "2e", 0, 0.5, 0.5], ["Pd", "2g", 0, 0, 0.3198], ["Pd", "4i", 0, 0.5, 0.1294], ["Bi", "2h", 0.5, 0.5, 0.3162], ["As", "1a", 0, 0, 0]], "relaxed_in": "r²SCAN", "starting_structure": "a guess, made by putting other elements into another crystal's structure, and relaxing or resizing it with learned potentials"}, "values": {"filled_shells": {"Pd 4d": {"electrons_per_atom": 9.3, "centre_eV": -3.01, "lower_mark_eV": -4.9, "upper_mark_eV": -1.4}, "Bi 6s": {"electrons_per_atom": 1.7, "centre_eV": -11.43, "lower_mark_eV": -12.6, "upper_mark_eV": -3.2}, "Bi 6p": {"electrons_per_atom": 3.0, "centre_eV": -4.48, "lower_mark_eV": -6.2, "upper_mark_eV": -0.9}, "As 4s": {"electrons_per_atom": 1.6, "centre_eV": -12.31, "lower_mark_eV": -13.1, "upper_mark_eV": -4.6}, "As 4p": {"electrons_per_atom": 3.4, "centre_eV": -5.07, "lower_mark_eV": -6.5, "upper_mark_eV": -1.3}}, "states_at_the_fermi_level_per_eV_per_atom": 0.6, "mean_states_per_eV_per_atom_in_ranges_from_the_fermi_level": {"−1.5 to 0 eV": 0.62, "−0.3 to 0 eV": 0.59, "0 to 0.3 eV": 0.55, "0 to 1.5 eV": 0.45}, "shares_at_the_fermi_level_percent": {"Pd 4d": 58, "Bi 6p": 21, "As 4p": 7, "Bi 6s": 2, "As 4s": 2, "the rest": 10}, "states_at_the_fermi_level_per_eV_per_atom_of_its_element": {"Pd 4d": 0.48, "Bi 6s": 0.065, "Bi 6p": 0.71, "As 4s": 0.11, "As 4p": 0.49}}, "ground_state": {"method": "r²SCAN", "program": "our DFT code", "energy_above_hull_meV_per_atom": 6, "magnetic_order": "none"}, "notes_on_the_results": {"notes": ["Within 1.5 eV of the Fermi level the density of states, per eV and atom and averaged over about 0.1 eV, is highest (1.15) at the lower end of that range. Within 1.5 eV of the Fermi level it is lowest (0.11) at −0.60 eV."]}, "run_times": {"this_property": ["Our DFT code, r²SCAN single point with density of states (11 atoms, 324 k-points, 1,536-point k-mesh for the density of states): 21 s on 16 vCPUs (AMD EPYC)."]}}